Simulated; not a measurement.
{"property": "local vibrational modes of a defect", "host": "silicon", "formula": "Si", "defect": "Au on a site of Si paired with C on a site of Si", "symbol": "Au_Si–C_Si", "charge": "+1", "space_group_of_the_host": "Fd-3m", "series": ["Local modes of C on a site of Si paired with another defect, in silicon", "Local modes of Au_Si–C_Si in silicon, by charge", "Local modes of Au_Si–C_Si(+1) across hosts"], "method": "Every value is calculated by DFT, and not measured, in the plane-wave PAW program VASP 6.6.1, and is in the meta-GGA r²SCAN unless it's under another method's name. The cell has 216 sites, on the lattice of r²SCAN in our DFT code, with one mean-value k-point, a cutoff of 500 eV and the PAW files Au_sv_GW, C_GW_new and Si. Its charge has a uniform background, and its forces no correction for that. Each run began with a rough one in PBEsol, from neutral atoms, whose mismatch in charge can set off a BRMIX warning there. The form and spin that it starts from were the lowest at this charge in HSE06, in a search of many sites, shapes and spins in our DFT code, on an earlier build, in which this charge is stable for some Fermi levels. That leaves out states whose carrier spreads into the host's bands. Such a search misses a lower form in about 4% of cases. r²SCAN relaxed that start, and moved the light atom (C#1) by ±0.02 Å along three axes. The other force constants began as the perfect supercell's in r²SCAN, with guessed springs for new bonds. Those that a local mode needs were then calculated, by further moves along it, until at least 95% of it lay along calculated moves. That analysis is by our own code. To compare methods, r²SCAN, the screened hybrid HSE06 and the GGAs PBEsol and RPBE were each set to relax the defect in a cell of 64 sites with one k-point, and to move it there along the highest of those modes, up to three (only the highest of a degenerate set), allowing for a small change in their shape. All keep that one lattice. Each method's own would change its values. There is no dispersion term, spin–orbit coupling, temperature or zero-point expansion of the lattice.", "lab_check": "For modes of heavier atoms, r²SCAN passed a check against 45 measured lines in semiconductors, with none in an oxide. It found no mode for one. Its harmonic values of the rest were 2.0% off on average and 9% at worst, and its changes between defects in one host were 8% off, with the right sign in 269 of the 270 that were over 3%. HSE06 was about 2% off, and PBEsol and RPBE 3 to 4% too low. Over both H and heavier atoms, 45 isotope shifts were 4.6% off. Most of the measured lines were read in abstracts, reviews and tables, and no mode in a gap of the host's bands was among them.", "known_error": "In four defects in silicon, a 2×2×2 k-mesh changed the local modes in this cell by at most 1.3%. But it changed the two of H beside Pt by 6% and 25%, and H beside Ag didn't converge on it, so a defect with a deep level and a soft bond can be much further off. Harder PAW files at 950 eV changed 115 defects' modes by 0.5% on average and 7% at most. Moving every atom changed three defects' by at most 0.2%. A mode near a band's edge can count as local in one cell and not in another, and one can be missed if it's weakly localised, above all in a gap, or if it lies mostly on a displaced neighbour. Under 1,000 cm⁻¹ HSE06's values, which come from its forces, are now and then rough. ", "definitions": "A local mode here lies outside the perfect crystal's phonon bands (over 1% above their top, or in a gap and 2.5% clear of them), and has at least 30% of its kinetic energy on the light atoms and their neighbours. The defect's other atoms may have modes of their own, which are given apart, and only where they were calculated and lie over 2% above the bands. The point group is that of the atoms within about 3 Å of the defect, to 0.05 Å. Modes that it makes degenerate are given as one, at their mean, since the cell's shape and its k-points can split them, and can lower the point group too. Wavenumbers are harmonic unless they're called anharmonic, and are for each element's commonest isotope. Whether a mode shows in infrared absorption or Raman scattering isn't calculated. A light atom's force constants and own wavenumbers are with every other atom held, along its three principal axes, and aren't lines of a spectrum. Its quartiles are those of the wavenumbers among which its kinetic energy along that axis is shared once all atoms move. Inside the host's bands these are rough, since they rest mostly on the perfect crystal's force constants, and are no sharp lines. A small v is a vacancy.", "structure_in_r²SCAN": {"shape": "One Au lies 0.44 Å from a 4-fold site of Si, with 1 C at 2.22 Å and 3 Si at 2.46 to 2.51 Å. One C lies 0.30 Å from a 4-fold site of Si, with 3 Si at 1.93 to 1.96 Å and 1 Au at 2.22 Å. Those two atoms are 2.22 Å apart.", "point_group": "Cs, but within 0.15 Å of C3v", "atoms_Å": {"C#1": "0.000 0.000 0.000", "Si#2": "1.056 1.229 -1.054", "Si#3": "1.036 -1.070 1.272", "Si#4": "-1.271 -1.072 -1.036", "Au#5": "-1.313 1.206 1.317"}, "largest_force_left_eV/Å": 0.006}, "electrons_in_r²SCAN": {"net_spin_μB": 0, "least_gap_within_one_spin_at_the_k_point_eV": 0.32, "energies_of_other_net_spins_above_it_unrelaxed_with_64_sites_and_one_k_point_eV": {"2 μB": 0.32}}, "top_of_the_host's_phonon_bands_in_r²SCAN": "519 cm⁻¹, from the force constants of a perfect cell of 216 sites.", "local_modes": [{"r²SCAN_wavenumber_cm⁻¹": 659, "degeneracy": 1, "lies": "27% above the host's phonon bands", "motion": "It mainly stretches Si#2–C#1.", "shares_of_its_kinetic_energy": {"C#1": 0.78, "Si#2": 0.15, "Si#3": 0.03, "Si#4": 0.03}, "moves_for_a_longest_of_1": {"C#1": "-0.48 -0.73 0.48", "Si#2": "0.16 0.17 -0.16", "Si#3": "-0.02 0.10 -0.06", "Si#4": "0.06 0.10 0.02"}, "changes_of_bonds_with_those_moves": {"C#1–Si#2": 1.28, "C#1–Si#3": -0.57, "C#1–Si#4": -0.56, "C#1–Au#5": -0.17}, "direction_of_C#1's_move": "12° from a ⟨111⟩ direction", "isotopes_in_r²SCAN": [{"change": "¹³C in place of ¹²C at C#1", "wavenumber_cm⁻¹": 638, "shift_cm⁻¹": -20.1}, {"change": "³⁰Si in place of ²⁸Si at Si#2", "wavenumber_cm⁻¹": 655, "shift_cm⁻¹": -3.2}], "by_method_with_64_sites_and_one_k_point_cm⁻¹": {"r²SCAN": 686, "HSE06": 693, "PBEsol": 691, "RPBE": 689}, "methods'_range_as_%_of_their_mean": 1.0}, {"r²SCAN_wavenumber_cm⁻¹": 622, "degeneracy": 1, "lies": "20% above the host's phonon bands", "shares_of_its_kinetic_energy": {"C#1": 0.78, "Si#4": 0.1, "Si#3": 0.1}, "moves_for_a_longest_of_1": {"C#1": "0.71 0.01 0.71", "Si#2": "-0.06 0.00 -0.06", "Si#3": "-0.15 0.10 -0.14", "Si#4": "-0.14 -0.10 -0.16"}, "changes_of_bonds_with_those_moves": {"C#1–Si#3": -1.05, "C#1–Si#4": 1.06}, "direction_of_C#1's_move": "0° from a ⟨110⟩ direction", "isotopes_in_r²SCAN": [{"change": "¹³C in place of ¹²C at C#1", "wavenumber_cm⁻¹": 603, "shift_cm⁻¹": -18.8}], "by_method_with_64_sites_and_one_k_point_cm⁻¹": {"r²SCAN": 602, "HSE06": 609, "PBEsol": 610, "RPBE": 604}, "methods'_range_as_%_of_their_mean": 1.4}], "light_atoms_in_r²SCAN": [{"atom": "C#1", "neighbours_Å": {"Si#2": 1.933, "Si#3": 1.959, "Si#4": 1.959, "Au#5": 2.216}, "principal_axes": [{"axis": "-0.49 -0.71 0.50", "force_constant_eV/Å²": 15.7, "own_wavenumber_cm⁻¹": 597, "quartiles_cm⁻¹": [660, 660, 660]}, {"axis": "0.71 0.00 0.71", "force_constant_eV/Å²": 14.1, "own_wavenumber_cm⁻¹": 564, "quartiles_cm⁻¹": [620, 620, 620]}, {"axis": "0.51 -0.70 -0.50", "force_constant_eV/Å²": 10.6, "own_wavenumber_cm⁻¹": 490, "quartiles_cm⁻¹": [480, 520, 520]}]}], "bonds_by_method_with_64_sites_and_one_k_point_Å": {"mean from C#1 to Si#2, Si#3 and Si#4": {"r²SCAN": 1.959, "HSE06": 1.959, "PBEsol": 1.951, "RPBE": 1.959}}, "host_crystal": {"primitive_cell_Å": ["0.0000 2.7221 -2.7221", "-2.7221 -2.7221 0.0000", "0.0000 2.7221 2.7221"], "supercell_matrices": {"216 sites": [[-3, -6, -3], [-3, 0, 3], [-3, 0, -3]], "64 sites": [[-2, -4, -2], [-2, 0, 2], [-2, 0, -2]]}}, "run_times": ["r²SCAN relaxation, force constants and local modes, in VASP, in the main cell (216 atoms): 4,406 s on 32 vCPUs (AMD EPYC).", "r²SCAN relaxation and displacements, in VASP, in the small cell (64 atoms): 403 s on 16 vCPUs (AMD EPYC).", "HSE06 relaxation and displacements, in VASP, in the small cell (64 atoms): 1,099 s on 16 vCPUs (AMD EPYC).", "PBEsol relaxation and displacements, in VASP, in the small cell (64 atoms): 159 s on 16 vCPUs (Intel Xeon).", "RPBE relaxation and displacements, in VASP, in the small cell (64 atoms): 117 s on 16 vCPUs (AMD EPYC).", "r²SCAN single point at another spin, in VASP, in the small cell (64 atoms): 100 s on 16 vCPUs (AMD EPYC)."]}